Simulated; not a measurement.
{"series": "The ideal strength of diamond-cubic Si in shear on (1 1 1) along [1 1 -2], by its share of Ge on Si sites", "what_changes": "the guest's share, in an ordered cell", "about": "These values are gathered from the members' own records, and the series may have further members that aren't given here. A pair of members is compared in the methods that have both. The methods disagree on it if two put it in opposite orders, each by more than any stated margin, and it's otherwise too close to tell if one is within that margin. Signs are counted likewise. A percentage is null where the mean size is within the margin. Agreement between methods doesn't show that they're right.", "quantities": [{"quantity": "the peak stress, in GPa", "methods_and_checks": ["The ideal strength is the first peak of the true stress against the engineering strain, along a path that keeps the cell's periodicity and the symmetry that the load leaves. It is an upper bound for a crystal with no defects, and real ones usually fail far below it. But where a guest's first peak comes at under 65% of the strain of the pure host's, its path is followed on, and a clearly higher peak is given in its place, unless the cell keeps a strain of over 5% along the load, or a change in energy of over 0.2 eV, once it's unloaded from there. Each functional followed its own path in VASP 6.6.1 (a patched build), but any value of HSE06's is an estimate from a single point. Earlier instabilities were tested only in the pure host. Values of this sort haven't been checked against measurements."], "members": [{"member": "1 of 32 Si sites", "note": "HSE06's estimate is rough, since on its coarser k-mesh the same estimate of r²SCAN's own stress is 10% off. ", "r2SCAN": 9.33, "PBEsol": 6.64, "RPBE": 7.7, "HSE06": 9.63}, {"member": "1 of 16 Si sites", "note": "HSE06's estimate is rough, since on its coarser k-mesh the same estimate of r²SCAN's own stress is 10% off. ", "r2SCAN": 9.24, "PBEsol": 6.56, "RPBE": 7.62, "HSE06": 9.64}, {"member": "1 of 8 Si sites", "note": "HSE06's estimate is rough, since on its coarser k-mesh the same estimate of r²SCAN's own stress is 9% off. ", "r2SCAN": 8.96, "PBEsol": 6.45, "RPBE": 7.44, "HSE06": 9.29}, {"member": "1 of 2 Si sites", "note": "HSE06's estimate is rough, since on its coarser k-mesh the same estimate of r²SCAN's own stress is 13% off. ", "r2SCAN": 8.03, "PBEsol": 5.96, "RPBE": 6.55, "HSE06": 7.82}], "agreement": {"margin": 0.2, "all methods": {"on_each_member's_sign": {"agree": 4, "disagree": 0}, "on_each_pair's_order": {"agree": 3, "disagree": 0, "too_close_to_tell": 3}}, "PBEsol against r2SCAN": {"on_each_member's_sign": {"agree": 4, "disagree": 0}, "on_each_pair's_order": {"agree": 3, "disagree": 0, "too_close_to_tell": 3}, "mean_difference": -2.49, "mean_absolute_difference_as_percent_of_the_mean_size": 28.0, "mean_absolute_difference_in_changes_between_members_as_percent_of_their_mean_size": 48.6}, "RPBE against r2SCAN": {"on_each_member's_sign": {"agree": 4, "disagree": 0}, "on_each_pair's_order": {"agree": 4, "disagree": 0, "too_close_to_tell": 2}, "mean_difference": -1.56, "mean_absolute_difference_as_percent_of_the_mean_size": 17.6, "mean_absolute_difference_in_changes_between_members_as_percent_of_their_mean_size": 13.2}, "HSE06 against r2SCAN": {"on_each_member's_sign": {"agree": 4, "disagree": 0}, "on_each_pair's_order": {"agree": 5, "disagree": 0, "too_close_to_tell": 1}, "mean_difference": 0.205, "mean_absolute_difference_as_percent_of_the_mean_size": 3.5, "mean_absolute_difference_in_changes_between_members_as_percent_of_their_mean_size": 44.5}}}, {"quantity": "the peak stress's change from the pure host's, in per cent", "methods_and_checks": ["The ideal strength is the first peak of the true stress against the engineering strain, along a path that keeps the cell's periodicity and the symmetry that the load leaves. It is an upper bound for a crystal with no defects, and real ones usually fail far below it. But where a guest's first peak comes at under 65% of the strain of the pure host's, its path is followed on, and a clearly higher peak is given in its place, unless the cell keeps a strain of over 5% along the load, or a change in energy of over 0.2 eV, once it's unloaded from there. Each functional followed its own path in VASP 6.6.1 (a patched build), but any value of HSE06's is an estimate from a single point. Earlier instabilities were tested only in the pure host. Values of this sort haven't been checked against measurements."], "members": [{"member": "1 of 32 Si sites", "note": "HSE06's estimate is rough, since on its coarser k-mesh the same estimate of r²SCAN's own stress is 10% off. ", "r2SCAN": -1.4, "PBEsol": -1.0, "RPBE": -1.3}, {"member": "1 of 16 Si sites", "note": "HSE06's estimate is rough, since on its coarser k-mesh the same estimate of r²SCAN's own stress is 10% off. ", "r2SCAN": -2.3, "PBEsol": -2.0, "RPBE": -2.3}, {"member": "1 of 8 Si sites", "note": "HSE06's estimate is rough, since on its coarser k-mesh the same estimate of r²SCAN's own stress is 9% off. ", "PBEsol": -3.7, "RPBE": -4.6}, {"member": "1 of 2 Si sites", "note": "HSE06's estimate is rough, since on its coarser k-mesh the same estimate of r²SCAN's own stress is 13% off. ", "r2SCAN": -15.1, "PBEsol": -11.0, "RPBE": -16.0}]}]}